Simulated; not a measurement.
{"film": "amorphous In–Ga oxide (In:Ga = 2:1)", "defect": "one H in an oxygen vacancy", "series": "Single H atoms in oxygen vacancies in amorphous In–Ga oxide (In:Ga = 2:1), from site to site", "method": "Plane-wave PAW DFT in our DFT code, at the one k-point (¼, ¼, ¼) and at the film's own fixed lattice. r²SCAN found the structures, with the middle of a smooth cutoff at 330 eV in the searches and then at 540 eV. HSE06, DD-PBE0 and HISS are single points at those structures, at 510 eV. DD-PBE0 has 1/ε∞ = 0.259 of exact exchange, by the film's calculated ε∞, and HISS is a double range-separated hybrid. An even number of electrons was relaxed without spin, and then tested for a lower magnetic state in r²SCAN, but in the hybrids only at saddles with a narrow gap. \"HSE06, relaxed\" is no single point, but has each structure converged again in HSE06. At each charge DFT relaxed starting structures about the site, and for a full shell that stayed there a learned potential proposed more. The lowest form at the site was taken, which needn't be the lowest in the cell. Where hops were searched, it then settled, step by step, into any lower minimum that it reaches with its electrons kept, either over less than 0.2 eV or, if that minimum is no hop away, by a way no higher than its lowest hop. Values are for the settled form unless they say otherwise. Only forms with the H on metal were searched, and a hydroxyl beside trapped electrons may lie lower. Further electrons count as the defect's if a metal within 4.2 Å of the H has a good share of them, so their trap may be a new bond beside it. Some starts at −1 moved metals or an O by 1 to 3 Å to make room for one, and how fast such a form arises is unknown. The learned potential followed up only the first round of those starts, and only where that gave a new or lower form. A hop moves an O or H by over 1.5 Å to another site, or changes what an H is bonded to. It keeps any trapped electrons at every minimum and saddle on its way, and in r²SCAN has a barrier back of at least 0.15 eV. Its barrier is r²SCAN's highest saddle over the start, with no zero-point energy or correction for images. Where it has several, those within 0.1 eV of that one were tested too, and some lower ones, as where its prefactor is large. Its rate adds the waiting time over any of them that lengthens the wait by a quarter or more in some method. An untested one may still be the slowest. A rate is along that one way, and counts no time in any minimum but the start. A hop's end may fall further. A single hop may be undone, so these aren't the activation energies of diffusion. Climbing-image nudged elastic bands (NEBs) ran towards the likeliest neighbouring minima. A saddle was sought at each hump, and any that converged was relaxed down both sides, until saddles, or NEBs with no hump, joined the two ends, or a few rounds had run. The lowest hops found are given, with each sort of end in turn. Rates are from harmonic transition-state theory with quantum modes and no thermal expansion, times Skodje and Truhlar's tunnelling factor for a parabolic barrier. A prefactor is one saddle's rate divided by exp(−barrier/kT), so it includes the zero-point energy, which the barrier leaves out. Every method's rate has r²SCAN's prefactor, in which any other mode within 15 cm⁻¹ of zero counts as 15. The modes are the whole cell's, at the lower cutoff. Structures and charges are r²SCAN's. In, Ga and Zn count as bonded to O within 2.65, 2.35 and 2.5 Å, and to H within 2.45, 2.2 and 2.25. A bond to O is broken or made if it passes that by 0.15 Å on both sides. Coordinates are in Å from the O, the vacant site, the H or the middle of two H.", "film's_making": "The film is modelled by 8 cubic, periodic and stoichiometric cells of 180 atoms, with no surface and no hydrogen of their own. A learned potential cooled each from a melt, at 10 K/ps from 1,900 to 700 K, at no pressure. r²SCAN relaxed the cells to zero pressure, though a cube keeps a shear stress of about 1 GPa, and aged them: it put a vacancy (neutral, and +2) or a proton at each O, or a hydride beside each metal atom, relaxed, undid that and relaxed again, and kept any form that was over 0.04 eV lower with no O–O or metal–metal bond. A wider search can still find lower ones. A sputtered or ALD film isn't made so, and its structure may differ.", "known_errors": "At 34 sites r²SCAN's search was repeated with twice the effort and another seed. Of their 50 lowest barriers, 37 stayed within 0.05 eV. The rest moved by a median of 24%, and three several-fold, mostly as the defect began in another form. At the full cutoff and with opposite finite differences, 12 hops' r²SCAN prefactors moved by 0.08 of a decade (root mean square; 20%), but the harmonic approximation itself wasn't tested. Converged again in cells eight times as large, in r²SCAN at the lower cutoff, 61 barriers moved by 0.10 eV (root mean square; 12% of their mean), and most where the defect rearranges the film widely. Nine more had saddles whose filled level lay over r²SCAN's conduction edge or within 0.3 eV of it, and at least four of those ionised. Even with their electrons kept at the defect, the nine fell by 25% on average (17% in HSE06 at those structures), and two by over 75%. At the same structures, 31 r²SCAN barriers differed in VASP by 0.05 eV (root mean square; 6%). Against the RPA at the same structures, 36 barriers of defects with H were on average 12% lower in r²SCAN, and 7 to 8% in HSE06 and DD-PBE0, while HISS's scattered by 12%. For 24 of bare vacancies, the root mean square difference was 5% in HSE06 and DD-PBE0, 10% in r²SCAN and 14% in HISS.", "lab_check": "We found no measured barrier or rate that is known to be this defect's, so these values are unchecked. Models of films' anneals and transistors' drift that were built on like calculations have missed their tests against measurements.", "cell": {"atoms": "In48 Ga24 O108", "side_Å": 13.2, "film's_density_g/cm³": 6.44}, "site": "cell 5, site 160 (InGa2), an O that was chosen at random, apart from its cell's others", "charges": [{"charge": "+1", "start": {"vacant_O_site_in_the_perfect_film": {"its_metals_(and_how_many_O_each_has)": "Ga at 1.85 Å (5 O), Ga at 1.87 Å (5 O), In at 2.30 Å (6 O)", "Bader_charge_e": -1.31, "electron's_potential_energy_over_the_mean_at_O_eV": 0.1}, "hydrogen_is": "H on metal", "hydrogen": [{"nearest_O_Å": 2.603, "its_metals": "Ga at 1.77 Å (4 O), Ga at 1.79 Å (4 O)", "Bader_charge_e": -0.48}]}, "search": "48 relaxations at neighbouring places, 32 NEBs and 38 saddles", "ionising": "It can give electrons to the conduction band, as it becomes a hydroxyl. In r²SCAN the lowest such way found has its top 1.05 eV over the start. That is only an upper bound, and has no rate, since the band lies well over its true edge at this k-point.", "hops": [{"hop": "H moves among the metals", "saddles_on_the_way": 2, "H_moves_Å": [3.76], "film's_change": {"furthest_move": "O by 2.15 Å", "move_over_0.5_Å": "11 O, 2 In and 2 Ga", "bonds_broken": "7 In–O and 3 Ga–O", "bonds_made": "4 In–O and 4 Ga–O"}, "saddle": {"its_unstable_mode_moves_most": "H", "hydrogen": [{"nearest_O_Å": 2.251, "its_metals": "Ga at 1.59 Å (3 O), In at 2.25 Å (5 O)", "Bader_charge_e": -0.43}], "atoms_within_3.5_Å_of_the_moving_H_xyz": "H 0.00 0.00 0.00; Ga -0.22 1.25 0.96; O 2.14 0.69 0.15; In -0.74 -1.13 -1.81; Ga 2.00 -1.15 -0.07; O -2.26 -0.25 -0.73; O -0.96 0.19 2.33; O 0.74 -2.31 -0.92; O -0.67 2.51 -0.48; O 0.02 0.68 -2.65; O 1.05 -2.05 1.52; In 1.76 1.77 -1.69; In -2.24 1.68 -1.56; O -0.12 2.82 1.97; O 2.58 -1.02 -2.09", "imaginary_wavenumber_cm⁻¹": 64}, "end": {"hydrogen_is": "H on metal", "hydrogen": [{"nearest_O_Å": 2.503, "its_metals": "In at 1.84 Å (4 O), In at 2.06 Å (6 O)", "Bader_charge_e": -0.46}]}, "end_over_the_start_eV": {"r²SCAN": -0.35, "HSE06": -0.18, "DD-PBE0": -0.17, "HISS": 0.1, "HSE06, relaxed": -0.21}, "barrier_eV": {"r²SCAN": 0.94, "HSE06": 1.05, "DD-PBE0": 1.06, "HISS": 1.25, "HSE06, relaxed": 1.01}, "barrier's_range_across_methods": {"eV": 0.31, "percent_of_their_mean": 29}, "zero-point_change_eV": -0.05, "other_saddles_that_slow_it": [{"over_r²SCAN's_highest_eV": {"r²SCAN": -0.05, "HSE06": -0.04, "DD-PBE0": -0.04, "HISS": 0.0}, "imaginary_wavenumber_cm⁻¹": 110, "zero-point_change_eV": -0.09, "prefactor_THz": {"100 °C": 650.0, "250 °C": 470.0, "400 °C": 410.0}}], "rates": {"100 °C": {"prefactor_THz": 910.0, "log10_of_the_rate_per_second": {"r²SCAN": 2.1, "HSE06": 0.6, "DD-PBE0": 0.5, "HISS": -2.4, "HSE06, relaxed": 1.2}, "range_in_decades": 4.5, "H's_rate_over_D's": 0.9}, "250 °C": {"prefactor_THz": 910.0, "log10_of_the_rate_per_second": {"r²SCAN": 5.7, "HSE06": 4.6, "DD-PBE0": 4.5, "HISS": 2.4, "HSE06, relaxed": 5.0}, "range_in_decades": 3.2, "H's_rate_over_D's": 1.0}, "400 °C": {"prefactor_THz": 920.0, "log10_of_the_rate_per_second": {"r²SCAN": 7.6, "HSE06": 6.8, "DD-PBE0": 6.7, "HISS": 5.1, "HSE06, relaxed": 7.1}, "range_in_decades": 2.6, "H's_rate_over_D's": 1.0}}, "notes": ["Its rates, and H's over D's (in r²SCAN), count the other saddle given too, while the barrier and the prefactor beside them are those of r²SCAN's highest alone. A height over it is from single points at both saddles, as the search left them, with spin tested only at a narrow gap. Relaxed HSE06 takes HSE06's."]}, {"hop": "H moves among the metals", "saddles_on_the_way": 1, "H_moves_Å": [3.66], "film's_change": {"furthest_move": "O by 2.44 Å", "move_over_0.5_Å": "8 O, 2 In and 1 Ga", "bonds_broken": "6 In–O and 1 Ga–O", "bonds_made": "3 In–O and 2 Ga–O"}, "saddle": {"its_unstable_mode_moves_most": "O", "hydrogen": [{"nearest_O_Å": 2.09, "its_metals": "Ga at 1.56 Å (3 O), In at 2.18 Å (5 O)", "Bader_charge_e": -0.43}], "moving_O's_metals": "Ga at 1.97 Å (5 O), In at 2.01 Å (4 O), In at 2.11 Å (6 O)", "atoms_within_3.5_Å_of_the_moving_O_xyz": "O 0.00 0.00 0.00; Ga -0.38 -1.00 1.65; In -1.02 0.64 -1.61; In 1.95 -0.80 -0.04; O 1.45 -0.30 2.01; O -1.72 -1.95 0.76; In 0.70 1.78 1.92; O -1.00 0.54 2.50; O 1.88 0.11 -2.21; O -0.30 2.61 -1.41; O 1.29 -2.67 -0.67; In -0.85 -3.17 -0.79; O -0.76 -0.68 -3.27; O -3.04 0.89 -1.45", "imaginary_wavenumber_cm⁻¹": 49}, "end": {"hydrogen_is": "H on metal", "hydrogen": [{"nearest_O_Å": 2.496, "its_metals": "In at 1.95 Å (5 O), In at 2.01 Å (5 O)", "Bader_charge_e": -0.46}]}, "end_over_the_start_eV": {"r²SCAN": -0.04, "HSE06": -0.12, "DD-PBE0": -0.12, "HISS": -0.14, "HSE06, relaxed": -0.12}, "barrier_eV": {"r²SCAN": 1.15, "HSE06": 0.94, "DD-PBE0": 0.93, "HISS": 0.71}, "barrier's_range_across_methods": {"eV": 0.44, "percent_of_their_mean": 47}, "zero-point_change_eV": 0.08, "rates": {"100 °C": {"prefactor_THz": 1.5, "log10_of_the_rate_per_second": {"r²SCAN": -3.4, "HSE06": -0.5, "DD-PBE0": -0.4, "HISS": 2.6}, "range_in_decades": 6.0, "H's_rate_over_D's": 0.8}, "250 °C": {"prefactor_THz": 2.7, "log10_of_the_rate_per_second": {"r²SCAN": 1.3, "HSE06": 3.4, "DD-PBE0": 3.5, "HISS": 5.6}, "range_in_decades": 4.2, "H's_rate_over_D's": 0.9}, "400 °C": {"prefactor_THz": 3.5, "log10_of_the_rate_per_second": {"r²SCAN": 3.9, "HSE06": 5.5, "DD-PBE0": 5.6, "HISS": 7.2}, "range_in_decades": 3.3, "H's_rate_over_D's": 0.9}}, "notes": ["At the saddle, relaxing in HSE06 led to another structure, with a move of 1.0 Å, so that has no value."]}, {"hop": "from H on metal to a hydroxyl", "saddles_on_the_way": 1, "H_moves_Å": [2.41], "film's_change": {"furthest_move": "O by 0.84 Å", "move_over_0.5_Å": "2 O", "bonds_broken": "4 In–O and 2 Ga–O", "bonds_made": "4 In–O and 1 Ga–O"}, "saddle": {"its_unstable_mode_moves_most": "H", "hydrogen": [{"nearest_O_Å": 1.409, "next_O_Å": 2.69, "between_those_O_Å": 3.28, "nearest_O's_metals": "Ga at 1.93 Å (5 O), In at 2.21 Å (6 O), In at 2.37 Å (7 O)", "its_metals": "Ga at 1.74 Å (4 O)", "Bader_charge_e": 0.05}], "atoms_within_3.5_Å_of_the_moving_H_xyz": "H 0.00 0.00 0.00; O 1.21 0.28 0.66; Ga -0.48 -1.15 -1.21; In 1.82 1.32 -1.20; Ga 0.63 0.77 2.44; O 0.77 -0.01 -2.57; O 0.96 -2.38 -0.88; O -0.83 -0.49 2.69; O -1.52 -2.43 0.07; In 2.66 -1.57 0.36; O -0.41 2.32 2.10; O 1.35 -2.30 1.94; Ga -3.28 0.89 -0.53", "imaginary_wavenumber_cm⁻¹": 1287}, "end": {"hydrogen_is": "a hydroxyl", "hydrogen": [{"nearest_O_Å": 0.97, "next_O_Å": 2.3, "between_those_O_Å": 2.79, "nearest_O's_metals": "Ga at 1.98 Å (5 O), In at 2.31 Å (6 O), In at 2.56 Å (7 O)", "Bader_charge_e": 0.56}], "trapped_electrons": {"of_the_highest_filled_level": "Ga with 3 O has 22% (and gains 0.64 e), Ga with 4 O has 18% (and gains 0.58 e)", "closest_of_those_metals": "Ga–Ga at 2.83 Å, against 3.39 in the perfect film"}}, "end_over_the_start_eV": {"r²SCAN": 0.66, "HSE06": 0.53, "DD-PBE0": 0.54, "HISS": 0.64, "HSE06, relaxed": 0.47}, "barrier_eV": {"r²SCAN": 1.72, "HSE06": 1.8, "DD-PBE0": 1.82, "HISS": 2.06, "HSE06, relaxed": 1.77}, "barrier's_range_across_methods": {"eV": 0.34, "percent_of_their_mean": 19}, "zero-point_change_eV": -0.07, "rates": {"100 °C": {"prefactor_THz": 710.0, "log10_of_the_rate_per_second": {"r²SCAN": -8.4, "HSE06": -9.4, "DD-PBE0": -9.8, "HISS": -13.0, "HSE06, relaxed": -9.1}, "range_in_decades": 4.6, "H's_rate_over_D's": 3.5}, "250 °C": {"prefactor_THz": 250.0, "log10_of_the_rate_per_second": {"r²SCAN": -2.2, "HSE06": -2.9, "DD-PBE0": -3.2, "HISS": -5.5, "HSE06, relaxed": -2.7}, "range_in_decades": 3.3, "H's_rate_over_D's": 2.0}, "400 °C": {"prefactor_THz": 170.0, "log10_of_the_rate_per_second": {"r²SCAN": 1.4, "HSE06": 0.8, "DD-PBE0": 0.6, "HISS": -1.2, "HSE06, relaxed": 1.0}, "range_in_decades": 2.5, "H's_rate_over_D's": 1.7}}}]}], "note_on_the_runs": "A run of rough relaxations has up to four, with the time of all and the steps of the longest.", "run_times": ["rough r²SCAN relaxations of a search, in our DFT code, 14 runs (180 atoms): 260 to 650 s each on 8 vCPUs (AMD EPYC).", "rough r²SCAN bands, with their saddles and descents, in our DFT code, 32 runs (180 atoms): 147 to 2,564 s each on 8 vCPUs (AMD EPYC, Intel Xeon).", "r²SCAN saddle search and single point, in our DFT code, 4 runs (180 atoms): 465 to 994 s each on 8 vCPUs (Intel Xeon).", "single points in HSE06, DD-PBE0, HISS, with the search for lower states, in our DFT code, 4 runs (180 atoms): 997 to 1,914 s each on 16 vCPUs (Intel Xeon).", "HSE06 saddle search and single point, in our DFT code, 2 runs (180 atoms): 1,810 to 3,122 s each on 16 vCPUs (AMD EPYC, Intel Xeon).", "r²SCAN relaxation and single point, in our DFT code, 3 runs (180 atoms): 209 to 825 s each on 8 vCPUs (AMD EPYC, Intel Xeon).", "HSE06 relaxation and single point, in our DFT code, 2 runs (180 atoms): 366 to 1,061 s each on 16 vCPUs (AMD EPYC, Intel Xeon).", "the whole cell's rough r²SCAN force constants, by finite differences, in our DFT code, 4 runs (180 atoms): 12,467 to 13,914 s each on 4 vCPUs (AMD EPYC).", "single points in HSE06, DD-PBE0, HISS, with the search for lower states, in our DFT code, 2 runs (180 atoms): 72 to 116 s each on one H100.", "HSE06 relaxation and single point, in our DFT code (180 atoms): 24 s on one H100.", "HSE06 saddle search and single point, in our DFT code (180 atoms): 38 s on one H100.", "the whole cell's rough r²SCAN force constants, by finite differences, in our DFT code (180 atoms): 213 s on one H100.", "single points in r²SCAN, HSE06, DD-PBE0, HISS, with the search for lower states, in our DFT code, 2 runs (180 atoms): 47 to 57 s each on one H100."]}